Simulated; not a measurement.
{"subject": "Diffusion of Ag along the coincidence interface of Cu(111) with N-terminated wurtzite AlN(000-1)", "series": ["Solutes and the host's own atoms diffusing along the coincidence interface of Cu(111) with N-terminated wurtzite AlN(000-1), in which the moving element changes", "Diffusion of Ag along interfaces of Cu (fcc), in which the liner or cap changes"], "method": "Plane-wave PAW r²SCAN, at a cutoff of 510 eV, with no spin–orbit coupling, zero-point energy, tunnelling or entropy. The periodic cell has 160 sites and one defect, 9.1 Å from its images. Its size is fixed, as are the atoms at its second interface, 14.5 Å away through the Cu and 10.2 Å on the other side. The perfect crystal's cell has 108 sites, and meshes that are about as dense. A learned potential proposed the defect's forms and the hops between them, some of several atoms at once, from 4.5 Å into the Cu, where heights are negative, to 1.0 Å beyond the interface. The guest wasn't tried on the sites of the AlN or inside that, where it may lie lower. An optimiser of ours then relaxed on r²SCAN's forces the forms that might be lowest, and the forms and saddles of the lowest routes, aiming at 0.03 eV/Å, on 6 k-points and with a Gaussian smearing of 0.25 eV. Those runs had no spin. It passed by those of the host's hops that the potential, corrected by the case's DFT results, put about 0.3 eV or more under their route's top. Hops in which atoms pass from site to site in a ring round the cell were left out. Each relaxed hop was traced from end to end, in steps that move no atom by more than about 1 Å, so a short one may have no points but its ends and its top. No frequencies were calculated. Each energy is a single point on 34 k-points, with a search for lower electronic states, extrapolated from a smearing of 0.15 eV. There the program solves a few k-points and interpolates to the rest, and the search's trials take a coarser mesh. The other methods are such single points on r²SCAN's deciding structures, on 34 k-points, scaled to their own volume of Cu: PBEsol (480 eV, lengths × 0.9964) and RPBE (480 eV, lengths × 1.0269). Lengths, charges and moments are r²SCAN's. A route is a chain of hops that carries Ag on without end, at least partly along the named direction, and its migration barrier is its highest point over that defect's lowest form. A guest and its vacancy or extra atom travel together, within about half the cell's width, so routes on which they part are left out. Each activation energy counts from the lowest state in its own cell, so where the interface binds the mover it can have a higher one than the crystal and still carry more. An activation energy adds the cost of forming that defect from the lowest state of Ag in the same cell, with the host's atoms taken from or given to the perfect crystal.", "known_errors": "In random cases without a gap, a second search, twice as hard and on another potential, changed the easiest direction's value by 0.03 eV on average (2% of the mean value), and by over 0.1 eV in 4 of 32, and the other direction's by 0.02 eV on average (1% of the mean value), and by over 0.1 eV in 3 of 32. In tests, mostly of metals' grain boundaries, a new search in a cell of about twice the area changed the easiest direction's value by 0.15 eV on average (8% of the mean value), and by over 0.1 eV in 7 of 12, and the other direction's by 0.13 eV on average (6% of the mean value), and by over 0.1 eV in 3 of 11. One ordered boundary or interface at 0 K isn't a real one, which is more disordered and has many routes.", "lab_check": "This sort missed its lab check, of activation energies along wires' interfaces. Differences between liners or caps were off by 0.39 eV, or 128% of their measured size. Real liners and caps are often amorphous, and ours are crystals.", "clean_interface": {"method": "r²SCAN", "surface_cells_of_wire_and_partner": [13, 9], "angle_between_their_shortest_lattice_vectors_deg": 13.9, "wire_strain_percent": 0, "partner_principal_strains_percent": [-2.2, -2.2], "wire_thickness_A": 14.5, "partner_thickness_A": 10.3, "wire_atoms_in_a_full_layer": 13, "wire_atoms_added_at_the_interface": -3, "wires_outer_layers": [{"atoms": 10, "spacing_from_the_partners_first_layer_A": 1.85}], "pairs_across_the_interface": {"Cu-Al": {"shortest_A": 2.76, "within_3.04_A": {"pairs_per_nm2": 25.0, "mean_A": 2.9}}, "Cu-N": {"shortest_A": 1.92, "within_2.44_A": {"pairs_per_nm2": 16.7, "mean_A": 2.06}}}, "work_of_parting_one_layer_within_the_wire_J_m2": 3.4, "found_by": "learned potentials' searches over translations and the number of the wire's atoms, with the lowest forms relaxed in r²SCAN. The orientation and termination were chosen, and the interface was kept sharp."}, "in_the_perfect_crystal": [{"defect": "Ag on a site", "searched": {"PET-MAD": {"starts": 5, "forms": 1}, "r²SCAN": {"forms": 1}}, "forms": [{"form": "A", "Ag": {"neighbours_A": {"Cu": [2.59, 2.59, 2.59, 2.59, 2.59, 2.59, 2.59, 2.59, 2.59, 2.59, 2.59, 2.6]}, "next_atom_beyond_those_A": 3.57, "Voronoi_volume_A3": 12.3, "from_the_nearest_Cu_site_A": 0.0, "Bader_charge_e": -0.17}, "over_the_lowest_form_eV": {"r²SCAN": 0.0}}], "lowest_form_over_the_lowest_state_of_Ag_here_eV": {"r²SCAN": 0.0, "PBEsol": 0.0, "RPBE": 0.0}}, {"defect": "Ag in place of Cu, with one Cu vacancy", "searched": {"PET-MAD": {"starts": 20, "forms": 6, "paths": 13}, "r²SCAN": {"forms": 2, "paths": 2, "further_tops_looked_at": 1}}, "forms": [{"form": "A", "Ag": {"neighbours_A": {"Cu": [2.55, 2.55, 2.55, 2.55, 2.59, 2.59, 2.63, 2.64, 2.64, 2.64, 2.69]}, "next_atom_beyond_those_A": 3.43, "Voronoi_volume_A3": 13.5, "from_the_nearest_Cu_site_A": 0.14, "Bader_charge_e": -0.15}, "emptiest_Cu_site_before_it_was_emptied": {"neighbours_A": {"Cu": [2.53, 2.53, 2.53, 2.53, 2.53, 2.53, 2.53, 2.53, 2.53, 2.53, 2.53, 2.53]}, "next_atom_beyond_those_A": 3.58, "Voronoi_volume_A3": 11.4}, "nearest_atom_to_that_site_now_A": 2.38, "Ag_to_that_A": 2.38, "over_the_lowest_form_eV": {"r²SCAN": 0.0}}, {"form": "B", "Ag": {"neighbours_A": {"Cu": [2.58, 2.59, 2.59, 2.59, 2.59, 2.59, 2.6, 2.6, 2.6, 2.6, 2.6, 2.6]}, "next_atom_beyond_those_A": 3.56, "Voronoi_volume_A3": 12.3, "from_the_nearest_Cu_site_A": 0.02, "Bader_charge_e": -0.17}, "emptiest_Cu_site_before_it_was_emptied": {"neighbours_A": {"Cu": [2.53, 2.53, 2.53, 2.53, 2.53, 2.53, 2.53, 2.53, 2.53, 2.53, 2.53, 2.53]}, "next_atom_beyond_those_A": 3.58, "Voronoi_volume_A3": 11.4}, "nearest_atom_to_that_site_now_A": 2.45, "Ag_to_that_A": 4.36, "over_the_lowest_form_eV": {"r²SCAN": 0.15}}], "lowest_form_over_the_lowest_state_of_Ag_here_eV": {"r²SCAN": 1.0, "PBEsol": 1.11, "RPBE": 0.87}, "main_hops": [{"hop": 1, "between_forms": ["A", "A"], "atoms_that_move_A": [["Ag", 2.24]], "Ag_at_the_top": {"neighbours_A": {"Cu": [2.44, 2.44, 2.44, 2.44, 2.77, 2.77, 2.77, 2.77]}, "next_atom_beyond_those_A": 3.3, "Voronoi_volume_A3": 15.3, "Bader_charge_e": -0.05}, "top_over_its_two_ends_eV": {"r²SCAN": [0.63, 0.63]}, "top_over_the_lowest_form_eV": {"r²SCAN": 0.63}}, {"hop": 2, "between_forms": ["A", "B"], "atoms_that_move_A": [["Cu", 2.43]], "Cu_at_the_top": {"neighbours_A": {"Cu": [2.34, 2.34, 2.34, 2.34]}, "next_atom_beyond_those_A": 2.72, "Voronoi_volume_A3": 14.4, "Bader_charge_e": 0.08}, "top_over_its_two_ends_eV": {"r²SCAN": [0.8, 0.65]}, "top_over_the_lowest_form_eV": {"r²SCAN": 0.8}}], "lowest_route_in_any_direction": {"hops_in_a_repeat": 7, "repeat_A": 2.53, "highest_hop": 2, "migration_barrier_eV": {"r²SCAN": 0.8, "PBEsol": 0.81, "RPBE": 0.69}}}, {"defect": "Ag as an interstitial, or on a site beside an interstitial Cu atom", "not_calculated": "The learned potential put this defect's forms, and any routes that it found, over 1 eV above another's."}], "at_the_interface": [{"defect": "Ag on a site", "searched": {"PET-MAD": {"starts": 25, "forms": 9}, "r²SCAN": {"forms": 4}}, "forms": [{"form": "A", "Ag": {"height_A": -2.35, "neighbours_A": {"Cu": [2.62, 2.62, 2.62, 2.67, 2.67, 2.67, 2.79, 2.79, 2.79, 2.98, 2.98, 2.99]}, "next_atom_beyond_those_A": 3.69, "Voronoi_volume_A3": 16.1, "from_the_nearest_Cu_site_A": 0.57, "Bader_charge_e": -0.02}, "host_atoms_well_off_their_sites": 3, "over_the_lowest_form_eV": {"r²SCAN": 0.0}}, {"form": "B", "Ag": {"height_A": -2.64, "neighbours_A": {"Cu": [2.56, 2.58, 2.58, 2.6, 2.62, 2.63, 2.69, 2.7, 2.74, 2.78, 2.79]}, "next_atom_beyond_those_A": 3.23, "Voronoi_volume_A3": 14.3, "from_the_nearest_Cu_site_A": 0.29, "Bader_charge_e": -0.09}, "over_the_lowest_form_eV": {"r²SCAN": 0.04}}, {"form": "C", "Ag": {"height_A": -0.92, "neighbours_A": {"Cu": [2.52, 2.52, 2.52, 2.56, 2.56, 2.56], "N": [2.53, 2.54, 2.54], "Al": [2.98, 2.98, 2.99]}, "next_atom_beyond_those_A": 3.56, "Voronoi_volume_A3": 14.1, "from_the_nearest_Cu_site_A": 0.12, "Bader_charge_e": 0.16}, "over_the_lowest_form_eV": {"r²SCAN": 0.08}}], "lowest_form_over_the_lowest_state_of_Ag_here_eV": {"r²SCAN": 0.02, "PBEsol": 0.04, "RPBE": 0.0}}, {"defect": "Ag in place of Cu, with one Cu vacancy", "searched": {"PET-MAD": {"starts": 192, "forms": 147, "paths": 462}, "r²SCAN": {"forms": 15, "paths": 9, "further_tops_looked_at": 9}}, "forms": [{"form": "A", "Ag": {"height_A": -2.33, "neighbours_A": {"Cu": [2.62, 2.62, 2.62, 2.68, 2.68, 2.68, 2.78, 2.78, 2.78, 2.99, 2.99, 3.0]}, "next_atom_beyond_those_A": 3.67, "Voronoi_volume_A3": 16.1, "from_the_nearest_Cu_site_A": 0.6, "Bader_charge_e": -0.01}, "emptiest_Cu_site_before_it_was_emptied": {"height_A": -0.8, "neighbours_A": {"N": [2.41, 2.41, 2.41], "Cu": [2.44, 2.44, 2.44, 2.55, 2.55, 2.55], "Al": [2.88, 2.88, 2.88]}, "next_atom_beyond_those_A": 3.63, "Voronoi_volume_A3": 13.0}, "nearest_atom_to_that_site_now_A": 2.26, "Ag_to_that_A": 5.47, "host_atoms_well_off_their_sites": 3, "over_the_lowest_form_eV": {"r²SCAN": 0.0}}, {"form": "B", "Ag": {"height_A": -2.54, "neighbours_A": {"Cu": [2.51, 2.55, 2.58, 2.6, 2.61, 2.67, 2.68, 2.77, 2.85, 2.9, 3.02, 3.11]}, "next_atom_beyond_those_A": 3.44, "Voronoi_volume_A3": 15.2, "from_the_nearest_Cu_site_A": 0.38, "Bader_charge_e": -0.06}, "emptiest_Cu_site_before_it_was_emptied": {"height_A": -0.8, "neighbours_A": {"N": [2.41, 2.41, 2.41], "Cu": [2.44, 2.44, 2.44, 2.55, 2.55, 2.55], "Al": [2.88, 2.88, 2.88]}, "next_atom_beyond_those_A": 3.63, "Voronoi_volume_A3": 13.0}, "nearest_atom_to_that_site_now_A": 2.25, "Ag_to_that_A": 2.25, "over_the_lowest_form_eV": {"r²SCAN": 0.09}}, {"form": "C", "Ag": {"height_A": -2.5, "neighbours_A": {"Cu": [2.55, 2.57, 2.58, 2.61, 2.62, 2.69, 2.72, 2.79, 2.87, 2.93, 2.94, 2.97]}, "next_atom_beyond_those_A": 3.59, "Voronoi_volume_A3": 15.3, "from_the_nearest_Cu_site_A": 0.51, "Bader_charge_e": -0.06}, "emptiest_Cu_site_before_it_was_emptied": {"height_A": -0.92, "neighbours_A": {"N": [1.98]}, "next_atom_beyond_those_A": 2.42, "Voronoi_volume_A3": 12.8}, "nearest_atom_to_that_site_now_A": 1.73, "Ag_to_that_A": 2.08, "over_the_lowest_form_eV": {"r²SCAN": 0.29}}, {"form": "D", "Ag": {"height_A": -2.67, "neighbours_A": {"Cu": [2.54, 2.57, 2.62, 2.67, 2.67, 2.68, 2.72, 2.72, 2.75, 2.81, 2.99]}, "next_atom_beyond_those_A": 3.41, "Voronoi_volume_A3": 15.4, "from_the_nearest_Cu_site_A": 0.33, "Bader_charge_e": -0.08}, "emptiest_Cu_site_before_it_was_emptied": {"height_A": -2.97, "neighbours_A": {"Cu": [2.39, 2.49, 2.5, 2.5, 2.5, 2.5, 2.52, 2.54, 2.55, 2.55, 2.57]}, "next_atom_beyond_those_A": 3.38, "Voronoi_volume_A3": 11.7}, "nearest_atom_to_that_site_now_A": 2.28, "Ag_to_that_A": 2.32, "over_the_lowest_form_eV": {"r²SCAN": 0.77}}, {"form": "E", "Ag": {"height_A": -2.71, "neighbours_A": {"Cu": [2.54, 2.56, 2.59, 2.62, 2.64, 2.68, 2.69, 2.73, 2.75, 2.79, 3.03]}, "next_atom_beyond_those_A": 3.57, "Voronoi_volume_A3": 15.5, "from_the_nearest_Cu_site_A": 0.33, "Bader_charge_e": -0.09}, "emptiest_Cu_site_before_it_was_emptied": {"height_A": -2.93, "neighbours_A": {"Cu": [2.43, 2.49, 2.5, 2.51, 2.51, 2.53, 2.53, 2.54, 2.55, 2.55, 2.61]}, "next_atom_beyond_those_A": 3.38, "Voronoi_volume_A3": 11.9}, "nearest_atom_to_that_site_now_A": 2.33, "Ag_to_that_A": 2.33, "over_the_lowest_form_eV": {"r²SCAN": 0.87}}], "lowest_form_over_the_lowest_state_of_Ag_here_eV": {"r²SCAN": 0.32, "PBEsol": 0.47, "RPBE": 0.13}, "main_hops": [{"hop": 1, "between_forms": ["D", "E"], "atoms_that_move_A": [["Ag", 2.11]], "Ag_at_the_top": {"height_A": -2.63, "neighbours_A": {"Cu": [2.44, 2.47, 2.56, 2.56, 2.64, 2.72, 2.94, 2.95, 3.02]}, "next_atom_beyond_those_A": 3.24, "Voronoi_volume_A3": 16.2, "Bader_charge_e": -0.05}, "top_over_its_two_ends_eV": {"r²SCAN": [0.39, 0.3]}, "top_over_the_lowest_form_eV": {"r²SCAN": 1.17}}, {"hop": 2, "between_forms": ["one that isn't listed", "one that isn't listed"], "atoms_that_move_A": [["Cu", 2.58], ["Ag", 0.82]], "Ag_at_the_top": {"height_A": -0.89, "neighbours_A": {"N": [2.29, 2.65, 2.7], "Cu": [2.5, 2.54, 2.55, 2.62, 2.63, 2.63], "Al": [2.88, 2.9]}, "next_atom_beyond_those_A": 3.17, "Voronoi_volume_A3": 14.2, "Bader_charge_e": 0.16}, "top_over_the_lowest_form_eV": {"r²SCAN": 1.26}}, {"hop": 3, "between_forms": ["E", "C"], "atoms_that_move_A": [["Cu", 2.65], ["Cu", 2.48]], "Cu_at_the_top": {"height_A": -0.72, "neighbours_A": {"N": [2.13, 2.18]}, "next_atom_beyond_those_A": 2.48, "Voronoi_volume_A3": 12.8, "Bader_charge_e": 0.36}, "top_over_its_two_ends_eV": {"r²SCAN": [0.47, 1.05]}, "top_over_the_lowest_form_eV": {"r²SCAN": 1.34}}], "lowest_route_along_[-101]": {"hops_in_a_repeat": 22, "repeat_A": {"[-101]": 6.32, "[1-21]": 6.57}, "highest_hop": 3, "migration_barrier_eV": {"r²SCAN": 1.34, "PBEsol": 1.31, "RPBE": 1.3}}, "lowest_route_along_[1-21]": {"hops_in_a_repeat": 22, "repeat_A": {"[-101]": 6.32, "[1-21]": 6.57}, "highest_hop": 3, "migration_barrier_eV": {"r²SCAN": 1.34, "PBEsol": 1.31, "RPBE": 1.3}}}, {"defect": "Ag as an interstitial, or on a site beside an interstitial Cu atom", "searched": {"PET-MAD": {"starts": 208, "forms": 81, "paths": 741}, "r²SCAN": {"forms": 19, "paths": 13, "further_tops_looked_at": 18}}, "forms": [{"form": "A", "Ag": {"height_A": -0.99, "neighbours_A": {"N": [2.57, 2.57, 2.57], "Cu": [2.57, 2.57, 2.57, 2.6, 2.61, 2.61]}, "next_atom_beyond_those_A": 3.02, "Voronoi_volume_A3": 15.1, "from_the_nearest_Cu_site_A": 0.19, "Bader_charge_e": 0.2}, "Cu_atom_farthest_off_a_site": {"height_A": -0.84, "neighbours_A": {"Cu": [2.4, 2.4, 2.41, 2.55, 2.55, 2.55, 2.75, 2.76, 2.76], "N": [2.49, 2.49, 2.49], "Al": [2.95, 2.95, 2.96]}, "next_atom_beyond_those_A": 3.63, "Voronoi_volume_A3": 11.6, "from_the_nearest_Cu_site_A": 1.58}, "Ag_to_that_A": 5.26, "host_atoms_well_off_their_sites": 7, "over_the_lowest_form_eV": {"r²SCAN": 0.0}}, {"form": "B", "Ag": {"height_A": -1.04, "neighbours_A": {"N": [2.11], "Cu": [2.49, 2.54, 2.56]}, "next_atom_beyond_those_A": 2.86, "Voronoi_volume_A3": 16.5, "from_the_nearest_Cu_site_A": 0.15, "Bader_charge_e": 0.14}, "Cu_atom_farthest_off_a_site": {"height_A": -0.88, "neighbours_A": {"N": [2.3, 2.36], "Cu": [2.37, 2.44, 2.49, 2.52, 2.53, 2.53, 2.55, 2.66], "Al": [2.66]}, "next_atom_beyond_those_A": 3.02, "Voronoi_volume_A3": 11.8, "from_the_nearest_Cu_site_A": 1.58}, "Ag_to_that_A": 3.91, "host_atoms_well_off_their_sites": 3, "over_the_lowest_form_eV": {"r²SCAN": 0.11}}, {"form": "C", "Ag": {"height_A": -1.0, "neighbours_A": {"N": [2.28, 2.69], "Cu": [2.44, 2.51, 2.53, 2.61, 2.66, 2.75, 2.88], "Al": [2.74]}, "next_atom_beyond_those_A": 3.19, "Voronoi_volume_A3": 14.0, "from_the_nearest_Cu_site_A": 1.06, "Bader_charge_e": 0.13}, "Cu_atom_farthest_off_a_site": {"height_A": -0.87, "neighbours_A": {"N": [2.26, 2.46], "Cu": [2.45, 2.51, 2.53, 2.54, 2.55, 2.55, 2.65], "Ag": [2.51], "Al": [2.65]}, "next_atom_beyond_those_A": 3.07, "Voronoi_volume_A3": 12.0, "from_the_nearest_Cu_site_A": 1.47}, "Ag_to_that_A": 2.51, "host_atoms_well_off_their_sites": 2, "over_the_lowest_form_eV": {"r²SCAN": 0.28}}], "lowest_form_over_the_lowest_state_of_Ag_here_eV": {"r²SCAN": 0.0, "PBEsol": 0.0, "RPBE": 0.14}, "main_hops": [{"hop": 1, "between_forms": ["one that isn't listed", "one that isn't listed"], "atoms_that_move_A": [["Cu", 2.3], ["Cu", 2.24], ["Cu", 1.27]], "Cu_at_the_top": {"height_A": -0.83, "neighbours_A": {"N": [2.12, 2.67, 2.69], "Cu": [2.28, 2.36, 2.4, 2.44, 2.55, 2.84], "Al": [2.8, 2.82]}, "next_atom_beyond_those_A": 3.2, "Voronoi_volume_A3": 12.4, "Bader_charge_e": 0.28}, "top_over_the_lowest_form_eV": {"r²SCAN": 0.82}}, {"hop": 2, "between_forms": ["one that isn't listed", "one that isn't listed"], "atoms_that_move_A": [["Cu", 2.23], ["Cu", 0.94]], "Cu_at_the_top": {"height_A": -0.96, "neighbours_A": {"N": [1.97], "Cu": [2.34, 2.35, 2.4, 2.47, 2.57]}, "next_atom_beyond_those_A": 2.74, "Voronoi_volume_A3": 12.8, "Bader_charge_e": 0.25}, "top_over_the_lowest_form_eV": {"r²SCAN": 0.82}}, {"hop": 3, "between_forms": ["one that isn't listed", "B"], "atoms_that_move_A": [["Cu", 2.5], ["Cu", 2.1], ["Cu", 0.93]], "Cu_at_the_top": {"height_A": -0.81, "neighbours_A": {"N": [2.12, 2.46], "Cu": [2.28, 2.31, 2.4, 2.58, 2.72], "Al": [2.64]}, "next_atom_beyond_those_A": 2.76, "Voronoi_volume_A3": 12.2, "Bader_charge_e": 0.3}, "top_over_the_lowest_form_eV": {"r²SCAN": 0.84}}, {"hop": 4, "between_forms": ["B", "C"], "atoms_that_move_A": [["Cu", 2.62], ["Cu", 2.22], ["Ag", 1.17]], "Ag_at_the_top": {"height_A": -1.01, "neighbours_A": {"N": [2.12], "Cu": [2.47, 2.5, 2.69, 2.74, 2.84, 2.85]}, "next_atom_beyond_those_A": 3.0, "Voronoi_volume_A3": 15.3, "Bader_charge_e": 0.12}, "top_over_its_two_ends_eV": {"r²SCAN": [0.75, 0.58]}, "top_over_the_lowest_form_eV": {"r²SCAN": 0.86}}], "lowest_route_along_[-101]": {"hops_in_a_repeat": 27, "repeat_A": {"[-101]": 6.32, "[1-21]": 6.57}, "highest_hop": 4, "migration_barrier_eV": {"r²SCAN": 0.86, "PBEsol": 0.91, "RPBE": 0.68}}, "lowest_route_along_[1-21]": {"hops_in_a_repeat": 27, "repeat_A": {"[-101]": 6.32, "[1-21]": 6.57}, "highest_hop": 4, "migration_barrier_eV": {"r²SCAN": 0.86, "PBEsol": 0.91, "RPBE": 0.68}}}], "result": {"in the perfect crystal": {"carried_in_r²SCAN_by": "Ag in place of Cu, with one Cu vacancy", "activation_energy_eV": {"r²SCAN": 1.8, "PBEsol": 1.92, "RPBE": 1.56}}, "along [-101]": {"carried_in_r²SCAN_by": "Ag as an interstitial, or on a site beside an interstitial Cu atom", "activation_energy_eV": {"r²SCAN": 0.86, "PBEsol": 0.91, "RPBE": 0.82}}, "along [1-21]": {"carried_in_r²SCAN_by": "Ag as an interstitial, or on a site beside an interstitial Cu atom", "activation_energy_eV": {"r²SCAN": 0.86, "PBEsol": 0.91, "RPBE": 0.82}}, "segregation_energy_eV_negative_if_bound": {"r²SCAN": -0.37, "PBEsol": -0.43, "RPBE": -0.28}, "easiest_top_over_the_lowest_state_in_the_perfect_crystal_eV": {"r²SCAN": 0.49, "PBEsol": 0.49, "RPBE": 0.53}, "easiest_direction_less_the_perfect_crystal_eV": {"r²SCAN": -0.94, "PBEsol": -1.01, "RPBE": -0.75}, "agreement": "The methods agree on the sign. In r²SCAN, PBEsol and RPBE the activation energy is lower along the interface. They span 0.26 eV, or 26% of the largest.", "with_the_segregation_energy_counted": {"about": "That difference plus the segregation energy is the change in the activation energy of the flux of Ag, while it's dilute and in equilibrium with the perfect crystal. A strongly bound one soon fills its sites, and then gains less.", "easiest_direction_less_the_perfect_crystal_eV": {"r²SCAN": -1.31, "PBEsol": -1.43, "RPBE": -1.03}, "agreement": "The methods agree on the sign. In r²SCAN, PBEsol and RPBE that flux has a lower activation energy along the interface. They span 0.40 eV, or 28% of the largest."}, "log10_rates": {"about": "The common logarithm of (kT/h) exp(−E/kT), per second, with that activation energy as E. The prefactor is assumed, and entropies and correlation are left out, so it may be off by a few powers of ten.", "at_100_C": {"easiest direction": {"r²SCAN": 1.3, "PBEsol": 0.6, "RPBE": 1.8, "spread": 1.2}, "perfect crystal": {"r²SCAN": -11.4, "PBEsol": -13.0, "RPBE": -8.2, "spread": 4.8}}, "at_400_C": {"easiest direction": {"r²SCAN": 6.7, "PBEsol": 6.3, "RPBE": 7.0, "spread": 0.7}, "perfect crystal": {"r²SCAN": -0.3, "PBEsol": -1.2, "RPBE": 1.5, "spread": 2.7}}}}, "structures": {"of": "Ag as an interstitial, or on a site beside an interstitial Cu atom, at the interface, relaxed in r²SCAN", "cell_A": [[8.849, 2.1896, 0.0], [-6.3207, 6.5687, 0.0], [0.0, 0.0, 24.7168]], "interface_at_z_A": 12.36, "symbols": "N N N N N N N N N Al Al Al Al Al Al Al Al Al Cu Cu Cu Cu Cu Cu Cu Cu Cu Cu Cu Cu Cu N N N N N N N N N Al Al Al Al Al Al Al Al Al N N N N N N N N N Al Al Al Al Al Al Al Al Al N N N N N N N N N Al Al Al Al Al Al Al Al Al Cu Cu Cu Cu Cu Cu Cu Cu Cu Cu Cu Cu Cu Cu Cu Cu Cu Cu Cu Cu Cu Cu Cu Cu Cu Cu Cu Cu Cu Cu Cu Cu Cu Cu Cu Cu Cu Cu Cu Cu Cu Cu Cu Cu Cu Cu Cu Cu Cu Cu Cu Cu Cu Cu Cu Cu Cu Cu Cu Cu Cu Cu Cu Cu Cu Cu Cu Cu Cu Cu Cu Cu Cu Cu Cu Ag", "lowest_form_A": [[-2.94, 5.58, 20.79], [-0.85, 3.39, 20.79], [-0.0, 6.32, 20.79], [1.27, 1.2, 20.8], [2.1, 4.13, 20.8], [2.95, 7.04, 20.79], [4.22, 1.95, 20.8], [5.05, 4.87, 20.79], [7.16, 2.67, 20.79], [-3.35, 7.28, 21.42], [-1.26, 5.09, 21.43], [-0.41, 8.02, 21.44], [0.83, 2.9, 21.42], [1.68, 5.84, 21.44], [2.53, 8.74, 21.44], [3.79, 3.66, 21.42], [-4.21, 4.38, 21.43], [6.73, 4.37, 21.43], [5.06, 5.32, 23.73], [-5.07, 5.36, 23.77], [-0.0, 0.98, 23.82], [-1.25, 3.17, 23.73], [-2.55, 5.35, 23.73], [2.51, 0.97, 23.88], [1.28, 3.16, 23.88], [0.02, 5.35, 23.77], [-1.28, 7.52, 23.82], [3.79, 3.14, 23.88], [2.55, 5.34, 23.82], [1.26, 7.53, 23.75], [6.32, 3.14, 23.77], [-3.35, 7.3, 13.3], [-1.27, 5.1, 13.34], [-0.42, 8.06, 13.24], [0.84, 2.89, 13.3], [1.65, 5.81, 13.24], [8.88, 2.16, 13.24], [3.77, 3.65, 13.3], [-4.21, 4.36, 13.34], [6.74, 4.38, 13.34], [-2.95, 5.58, 13.9], [-0.84, 3.4, 13.9], [-0.02, 6.33, 13.83], [1.27, 1.19, 13.89], [2.09, 4.13, 13.89], [2.94, 7.02, 13.83], [4.23, 1.95, 13.89], [5.06, 4.85, 13.9], [7.19, 2.68, 13.83], [-2.95, 5.59, 15.8], [-0.84, 3.4, 15.8], [-0.0, 6.33, 15.76], [1.27, 1.2, 15.79], [2.1, 4.12, 15.79], [2.94, 7.04, 15.76], [4.22, 1.94, 15.79], [5.05, 4.85, 15.8], [7.18, 2.66, 15.76], [-3.37, 7.29, 16.4], [-1.26, 5.11, 16.38], [-0.41, 8.02, 16.37], [0.84, 2.9, 16.4], [1.68, 5.83, 16.37], [2.53, 8.74, 16.37], [3.79, 3.64, 16.4], [4.63, 6.56, 16.38], [6.74, 4.36, 16.38], [-3.37, 7.29, 18.3], [-1.26, 5.1, 18.28], [-0.42, 8.02, 18.28], [0.84, 2.9, 18.3], [1.68, 5.83, 18.28], [2.53, 8.75, 18.28], [3.79, 3.64, 18.3], [4.63, 6.56, 18.28], [6.74, 4.36, 18.28], [-2.95, 5.58, 18.88], [-0.85, 3.39, 18.88], [0.0, 6.32, 18.89], [1.26, 1.2, 18.89], [2.1, 4.13, 18.89], [2.95, 7.04, 18.89], [4.22, 1.94, 18.89], [5.06, 4.86, 18.88], [7.16, 2.66, 18.89], [6.33, 4.61, 1.12], [-3.8, 4.61, 1.12], [-5.07, 6.79, 1.18], [-0.01, 2.43, 1.17], [-1.27, 4.62, 1.12], [-2.53, 6.79, 1.17], [2.53, 2.42, 1.2], [1.26, 4.63, 1.18], [0.0, 6.8, 1.16], [5.07, 2.42, 1.18], [3.8, 4.62, 1.17], [2.52, 6.8, 1.16], [7.58, 2.42, 1.15], [-1.27, 1.69, 3.2], [-2.53, 3.88, 3.19], [-3.79, 6.07, 3.2], [1.26, 1.68, 3.22], [-0.01, 3.88, 3.2], [-1.26, 6.06, 3.2], [3.8, 1.69, 3.22], [2.52, 3.89, 3.22], [1.26, 6.07, 3.21], [6.32, 1.69, 3.21], [5.05, 3.89, 3.2], [3.79, 6.08, 3.2], [2.52, 8.26, 3.21], [-2.53, 5.34, 5.28], [2.53, 0.96, 5.27], [1.26, 3.14, 5.27], [-0.0, 5.33, 5.26], [-1.27, 7.53, 5.26], [3.78, 3.16, 5.27], [2.53, 5.34, 5.26], [1.26, 7.53, 5.26], [6.31, 3.16, 5.26], [5.05, 5.35, 5.28], [-5.05, 5.35, 5.26], [-0.0, 0.96, 5.26], [-1.27, 3.15, 5.28], [-1.27, 4.62, 7.35], [-2.54, 6.8, 7.34], [2.52, 2.42, 7.34], [1.26, 4.59, 7.3], [-0.02, 6.79, 7.28], [5.03, 2.43, 7.3], [3.78, 4.6, 7.34], [2.54, 6.79, 7.28], [7.58, 2.44, 7.28], [6.32, 4.61, 7.35], [-3.8, 4.6, 7.35], [-5.04, 6.81, 7.3], [0.0, 2.42, 7.34], [-0.01, 3.93, 9.41], [-1.29, 6.13, 9.43], [3.79, 1.71, 9.42], [2.5, 3.87, 9.42], [1.24, 6.06, 9.26], [6.32, 1.71, 9.26], [5.1, 3.86, 9.42], [3.74, 6.02, 9.43], [2.54, 8.24, 9.26], [-1.2, 1.68, 9.43], [-2.53, 3.88, 9.45], [-3.84, 6.03, 9.42], [1.28, 1.67, 9.42], [0.13, 2.63, 11.45], [-1.29, 4.77, 11.43], [-1.06, 8.72, 11.42], [2.52, 2.42, 11.52], [3.91, 4.39, 11.45], [1.39, 4.92, 11.42], [-3.92, 4.51, 11.43], [0.92, 0.18, 11.42], [6.47, 4.55, 11.43], [3.54, 0.24, 11.45], [1.26, 7.53, 11.37]], "top_of_the_easiest_route_A": [[-2.94, 5.58, 20.79], [-0.85, 3.39, 20.79], [-0.0, 6.32, 20.79], [1.27, 1.2, 20.8], [2.1, 4.13, 20.8], [2.95, 7.04, 20.79], [4.22, 1.95, 20.8], [5.05, 4.87, 20.79], [7.16, 2.67, 20.79], [-3.35, 7.28, 21.42], [-1.26, 5.09, 21.43], [-0.41, 8.02, 21.44], [0.83, 2.9, 21.42], [1.68, 5.84, 21.44], [2.53, 8.74, 21.44], [3.79, 3.66, 21.42], [-4.21, 4.38, 21.43], [6.73, 4.37, 21.43], [5.06, 5.32, 23.73], [-5.07, 5.36, 23.77], [-0.0, 0.98, 23.82], [-1.25, 3.17, 23.73], [-2.55, 5.35, 23.73], [2.51, 0.97, 23.88], [1.28, 3.16, 23.88], [0.02, 5.35, 23.77], [-1.28, 7.52, 23.82], [3.79, 3.14, 23.88], [2.55, 5.34, 23.82], [1.26, 7.53, 23.75], [6.32, 3.14, 23.77], [-3.44, 7.24, 13.34], [-1.33, 5.05, 13.46], [-0.48, 7.96, 13.29], [0.81, 2.86, 13.32], [1.61, 5.79, 13.32], [8.77, 2.14, 13.22], [3.77, 3.61, 13.31], [-4.31, 4.34, 13.2], [6.7, 4.34, 13.3], [-3.03, 5.53, 13.88], [-0.88, 3.34, 13.88], [-0.07, 6.27, 13.91], [1.21, 1.16, 13.89], [2.07, 4.09, 13.89], [2.87, 7.01, 13.87], [4.16, 1.89, 13.89], [5.03, 4.84, 13.88], [7.08, 2.63, 13.84], [-3.01, 5.55, 15.79], [-0.87, 3.35, 15.8], [-0.04, 6.29, 15.81], [1.22, 1.17, 15.79], [2.08, 4.1, 15.79], [2.9, 7.02, 15.77], [4.17, 1.91, 15.79], [5.02, 4.84, 15.78], [7.12, 2.64, 15.76], [-3.41, 7.26, 16.39], [-1.31, 5.06, 16.36], [-0.46, 7.99, 16.39], [0.81, 2.88, 16.39], [1.65, 5.8, 16.39], [2.48, 8.72, 16.39], [3.76, 3.62, 16.39], [4.58, 6.54, 16.39], [6.71, 4.34, 16.38], [-3.39, 7.28, 18.29], [-1.29, 5.08, 18.28], [-0.44, 8.01, 18.29], [0.83, 2.89, 18.3], [1.67, 5.82, 18.29], [2.5, 8.73, 18.29], [3.77, 3.63, 18.29], [4.61, 6.55, 18.29], [6.72, 4.35, 18.28], [-2.96, 5.57, 18.88], [-0.86, 3.38, 18.88], [-0.02, 6.3, 18.88], [1.24, 1.19, 18.89], [2.09, 4.11, 18.89], [2.93, 7.03, 18.89], [4.2, 1.92, 18.89], [5.04, 4.85, 18.88], [7.14, 2.65, 18.89], [6.36, 4.64, 1.11], [-3.76, 4.63, 1.11], [-5.03, 6.82, 1.18], [0.03, 2.45, 1.17], [-1.23, 4.64, 1.11], [-2.49, 6.82, 1.16], [2.56, 2.45, 1.21], [1.3, 4.65, 1.18], [0.05, 6.83, 1.15], [5.11, 2.44, 1.17], [3.84, 4.64, 1.16], [2.56, 6.83, 1.15], [7.62, 2.44, 1.15], [-1.2, 1.74, 3.2], [-2.46, 3.93, 3.17], [-3.72, 6.12, 3.19], [1.32, 1.74, 3.23], [0.06, 3.93, 3.21], [-1.18, 6.12, 3.19], [3.87, 1.74, 3.22], [2.6, 3.94, 3.22], [1.34, 6.12, 3.21], [6.39, 1.74, 3.2], [5.13, 3.93, 3.2], [3.86, 6.13, 3.19], [2.6, 8.31, 3.2], [-2.42, 5.41, 5.24], [2.63, 1.05, 5.26], [1.37, 3.23, 5.28], [0.11, 5.41, 5.27], [-1.16, 7.61, 5.24], [3.9, 3.23, 5.28], [2.63, 5.42, 5.27], [1.37, 7.62, 5.24], [6.42, 3.22, 5.26], [5.16, 5.41, 5.25], [-4.95, 5.43, 5.24], [0.1, 1.04, 5.27], [-1.17, 3.22, 5.26], [-1.13, 4.7, 7.32], [-2.4, 6.9, 7.27], [2.67, 2.54, 7.35], [1.4, 4.72, 7.35], [0.14, 6.92, 7.27], [5.19, 2.51, 7.33], [3.91, 4.7, 7.34], [2.67, 6.92, 7.28], [7.73, 2.52, 7.32], [6.44, 4.67, 7.3], [-3.66, 4.7, 7.27], [-4.91, 6.91, 7.31], [0.14, 2.53, 7.33], [0.17, 4.03, 9.45], [-1.06, 6.25, 9.28], [3.98, 1.78, 9.38], [2.65, 4.04, 9.56], [2.74, 8.38, 9.38], [6.52, 1.88, 9.42], [5.16, 4.0, 9.41], [3.94, 6.22, 9.31], [4.14, 7.64, 11.41], [-1.06, 1.83, 9.36], [-2.41, 3.9, 9.29], [-3.56, 6.14, 9.34], [1.46, 1.77, 9.39], [1.29, 2.98, 11.44], [1.42, 6.27, 9.31], [-0.88, 7.6, 11.41], [3.99, 3.05, 11.43], [1.3, 5.33, 11.45], [1.56, 7.66, 11.45], [-4.86, 3.14, 11.52], [0.07, 0.98, 11.42], [6.53, 4.4, 11.39], [2.86, 0.9, 11.4], [-1.52, 4.93, 11.35]]}, "run_times": ["search for forms and paths on the learned potential PET-MAD, 23 runs (107 to 161 atoms): 2 to 5,897 s each on 8 vCPUs (AMD EPYC, Intel Xeon).", "search for forms and paths on the learned potential PET-MAD, 2 runs (159 to 161 atoms): 3,804 to 9,623 s each on 16 vCPUs (AMD EPYC, Intel Xeon).", "force constants on the learned potential PET-MAD, from which DFT's optimiser starts, 52 runs (159 to 161 atoms): 43 to 128 s each on 8 vCPUs (AMD EPYC, Intel Xeon).", "r²SCAN relaxations of forms, paths and saddles in the DFT code, 13 runs (107 to 161 atoms): 128 to 1,295 s each on 8 vCPUs (AMD EPYC, AMD EPYC 9755, Intel Xeon).", "r²SCAN single point, with a search for lower electronic states, in the DFT code, 7 runs (107 to 160 atoms): 468 to 1,254 s each on 16 vCPUs (AMD EPYC, AMD EPYC 9755, Intel Xeon, Intel Xeon 6975P-C).", "PBEsol stresses of the perfect crystal, for its lattice, in the DFT code (1 atoms): 4 s on 16 vCPUs (AMD EPYC).", "PBEsol single point, with a search for lower electronic states, in the DFT code, 11 runs (107 to 161 atoms): 24 to 37 s each on one H100.", "RPBE stresses of the perfect crystal, for its lattice, in the DFT code (1 atoms): 5 s on 16 vCPUs (AMD EPYC).", "RPBE single point, with a search for lower electronic states, in the DFT code, 11 runs (107 to 161 atoms): 23 to 38 s each on one H100.", "r²SCAN relaxations of forms, paths and saddles in the DFT code, 58 runs (159 to 161 atoms): 10 to 81 s each on one H100.", "r²SCAN single point, with a search for lower electronic states, in the DFT code, 17 runs (108 to 161 atoms): 42 to 62 s each on one H100.", "r²SCAN single point, with a search for lower electronic states, in the DFT code (160 atoms): 44 s on one H200.", "PBEsol single point, with a search for lower electronic states, in the DFT code (160 atoms): 29 s on one H200.", "RPBE single point, with a search for lower electronic states, in the DFT code (160 atoms): 29 s on one H200."]}